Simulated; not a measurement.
{"formula": "Hf4MnRu3", "space_group": "P4/mmm", "property": "magnetic ground state among collinear orders", "method": {"name": "r²SCAN", "program": "dft", "known_error": "On metals of V to Ni other than oxides and halides in our tests, it told rightly whether a magnet has a net moment or is an antiferromagnet in 82 of 96, made strong magnets' net moments 14% too large on average, and gave moments to 13 of 22 that have no magnetic order. Its competing phases and elements may have used any of our builds. Put on one zero, their energies agreed within 0.13 meV per atom in nine of ten, but about one magnetic run in fifty ended in another state."}, "notes": ["The moments are spins alone, and a site's is that within a sphere whose radius is about 0.4 of its atom's shortest bond.", "A label such as Hf1 counts that element's sites, in the structure's order.", "The values with spin–orbit coupling rest on a further run, with no atom moved and the spins started along c. All the others leave it out.", "Moments that are too large can reverse the polarisation's sign, as they do in iron.", "In our tests r²SCAN made most magnetic metals' net moments too large, a few by over half. A weak moment can be several times too large, and even a large one may not be real."], "caution": "Some of these results are doubtful; see the notes after them.", "values": {"magnetic_order": "ferromagnetic", "kind_of_order_is_decided_in_this_method": false, "net_moment_μB_per_formula_unit": 0.25, "magnetisation_T": 0.022, "site_moments_μB": {"Hf1": -0.06, "Mn": 0.49}, "spin_polarisation_at_fermi_level_percent": -45, "with_spin_orbit": {"sizes_of_spin_moments_μB": {"Mn": 0.54}, "net_spin_moment_μB_per_formula_unit": 0.29}, "without_it_on_the_same_k_points": {"sizes_of_spin_moments_μB": {"Mn": 0.44}, "net_spin_moment_μB_per_formula_unit": 0.25}, "list_of_orders": [{"order": "parallel spins", "energy_meV_per_magnetic_atom": 0}, {"order": "spins opposed in all of the Mn–Mn pairs at 12.87 Å", "energy_meV_per_magnetic_atom": 0.3}, {"order": "no moments", "energy_meV_per_magnetic_atom": 12.4}]}, "structure": {"cell": {"a": 3.206, "c": 12.873}, "sites": [["Hf", "2g", 0, 0, 0.1198], ["Hf", "2g", 0, 0, 0.3731], ["Mn", "1c", 0.5, 0.5, 0], ["Ru", "1d", 0.5, 0.5, 0.5], ["Ru", "2h", 0.5, 0.5, 0.2498]], "relaxed_in": "r²SCAN", "starting_structure": "a guess, made by putting other elements into a known structure and scaling its cell"}, "ground_state": {"method": "r²SCAN", "program": "dft", "energy_above_hull_meV_per_atom": 37}, "notes_on_the_results": {"notes": ["By their coarse meshes of k-points, the list's energies can be several meV off.", "The polarisation is averaged over about 0.1 eV, and is negative since it favours the minority spin.", "The magnetic order is undecided, since the lowest states are too close to rank with confidence. The values are for one of them. DFT often gives a metal weak moments that the real one lacks, so this one's may not be real.", "No state is clearly lower than this one, of those found from 12 collinear starts. The list's distances and energies, per Mn, are from rougher runs with fewer k-points, on the structure relaxed from parallel spins. With the two compared states relaxed and with the full k-points, the best other state lies 0.1 meV per Mn lower. That is so slight that parallel spins are shown by convention."]}}